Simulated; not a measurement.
{"formula": "Ba7Hf(BO3)6", "space_group": "R-3", "property": "elastic stiffness", "method": {"name": "r²SCAN, from the stresses under strains of about 1% with the atoms relaxed, at 0 K", "program": "dft", "known_error": "In our tests of r²SCAN on semiconductors and insulators without moments, the bulk modulus was typically 6% from the measured one (167 crystals), and the shear modulus 4%, mostly too high (57)."}, "notes": ["The constants are the independent ones, in Voigt's notation, with x along a and y in the plane of a and b.", "The first three moduli are a polycrystal's, as Hill's means of Reuss's and Voigt's bounds, and they give the sound speeds and the Debye temperature. The hydrostatic bulk modulus is a single crystal's, in the limit of zero pressure. The minimum conductivity is Cahill's estimate of what vibrations alone would carry in the same solid fully disordered, at high temperature, and isn't the crystal's.", "An elastically stable crystal can still have unstable vibrations.", "The values leave out spin–orbit coupling.", "The remaining notes are on the crystal's structure and ground state.", "The gap in r²SCAN is typically 20 to 30% too narrow, by our tests."], "structure": {"cell": {"a": 13.14, "c": 9.674}, "sites": [["Ba", "3a", 0, 0, 0], ["Ba", "18f", 0.0392, 0.4669, 0.3082], ["Hf", "3b", 0, 0, 0.5], ["B", "18f", 0.0582, 0.1944, 0.2487], ["O", "18f", 0.0038, 0.2541, 0.2043], ["O", "18f", 0.0373, 0.1483, 0.3847], ["O", "18f", 0.0435, 0.8654, 0.1685]], "relaxed_in": "r²SCAN", "starting_structure": "a guess, made by putting other elements into another crystal's structure, and relaxing or resizing it with learned potentials"}, "values": {"bulk_modulus_GPa": 59.9, "shear_modulus_GPa": 30.6, "young_modulus_GPa": 78.4, "poisson_ratio": 0.28, "elastically_stable": true, "elastic_constants_GPa": {"C11": 89.6, "C12": 29.9, "C13": 47.0, "C33": 128, "C44": 31.7, "C14": -2.6, "C15": 1.4}, "density_g_per_cm3": 5.14, "hydrostatic_bulk_modulus_GPa": 58.0, "bulk_modulus_bounds_GPa": [58.0, 61.7], "shear_modulus_bounds_GPa": [30.2, 30.9], "universal_anisotropy_index": 0.17, "bulk_over_shear_modulus": 1.96, "young_moduli_along_x_y_z_GPa": [69.8, 69.8, 91.4], "linear_compressibilities_along_x_y_z_per_TPa": [7.45, 7.45, 2.33], "longitudinal_sound_speed_km_per_s": 4.42, "transverse_sound_speed_km_per_s": 2.44, "mean_sound_speed_km_per_s": 2.72, "debye_temperature_K": 328, "minimum_lattice_thermal_conductivity_W_per_m_K": 0.85}, "ground_state": {"method": "r²SCAN", "program": "dft", "energy_above_hull_meV_per_atom": 0, "magnetic_order": "none"}, "run_times": {"this_property": ["r²SCAN relaxation in a fixed cell for the elastic constants, 5 runs (32 atoms, 54 k-points): from 13 s (3 steps) to 49 s (5 steps) on 16 vCPUs (AMD EPYC), summing to 3.2 min."]}}